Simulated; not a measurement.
{"property": "nucleation of a metal on a surface: a small cluster, flat against heaped", "metal": "Bi", "atoms": 2, "substrate": "bare WC(0001), ending in W", "series": ["Bi clusters on bare WC(0001), ending in W, by the number of atoms", "Clusters of 2 atoms on bare WC(0001), ending in W, by the metal", "Clusters of 2 Bi atoms, by the substrate"], "slab": "The slab was cut from the bulk crystal, with 7 atomic layers, and W outermost on both sides. The lowest 3 are held at the bulk's places. Its cell has 84 atoms.", "method": "Plane-wave PAW DFT, with a dipole correction, a 3×3 k-mesh and 0.15 eV of Gaussian smearing, from which the energies are extrapolated to none. r²SCAN+rVV10 (cutoff 450 eV) chose the structures. RPBE (420 eV) and PBEsol (420 eV) relaxed those again wherever they give a value, with no wider search. All are on r²SCAN+rVV10's lattice. In the DFT code each final energy had a search for lower electronic states with collinear spins, which doesn't try every magnetic order. There is no spin–orbit, zero-point or thermal term, and no vibrations were calculated. The free atom is in each method's lowest state, which needn't be the real atom's.", "search": "The learned potentials PET-MAD-S v1.6.0 and PET-OMat-S v1.0.0 (with D3) and a third one relaxed 350 random, grown and altered starts, and any that split or came within 4.3 Å of its periodic image was dropped. r²SCAN+rVV10 at 450 eV on a 2×2 k-mesh shifted off Γ began to relax 10 of their low structures, and went on with 6, of which 2 had the full settings. A potential also chose some of the relaxations' steps, but every structure here ends on DFT's own forces (at most 0.06 eV/Å, or 0.08 in the other relaxed methods).", "definitions": "A cluster is heaped if an atom sits on top of others, or stands over 1.2 Å above one and clearly further from the slab, so an upright one counts. Any other is called flat, and can be tilted, puckered or even three-dimensional. Either may be a saddle. One under which a bond of the slab has parted counts apart, as reacted. Reactions, alloying and defects weren't searched for. But for their difference, the energies are of the lower of flat and heaped, and a positive binding is a gain.", "known_errors": "This method missed our own marks against measurements. In r²SCAN+rVV10, dimers' binding on metals had a median error of 47% (0.09 eV; always guessing the measured median gives 34%), too strong in 6 of 14, with the right sign in 10 of 11 changes over 0.1 eV. Lone atoms' binding, nearly all on metals, had a median error of 26% (0.53 eV; always guessing the measured median gives 15%), too strong in 21 of 26, with the right sign in 48 of 62 changes over 0.1 eV. Whether the flat cluster of six is the lower gave the observed wetting in 50 of 59 pairs, and wrongly said 'wets' in 9 and 'does not wet' in 0, while guessing that metals alone are wetted gets 50. No nitride, silica or passivated face was among these. A search of twice the effort from another seed, on 25 random pairs of this sort, ended over 0.1 eV lower for 8 of 129 structures and as much higher for 1 (by at most 1.2 eV, or 11% of that one's binding against free atoms). It found 6 forms that the first hadn't, and missed 3. With a denser mesh (and a metal one layer thicker) or a wider sheet, the binding per atom of 12 clusters of four against free atoms moved by at most 0.09 eV (2%). Heaped less flat moved by at most 0.11 eV (10% of its mean size), but for one case whose new search missed the lowest heap, by 2.0 eV.", "energies_eV": {"binding per atom, against lone adatoms": {"r²SCAN+rVV10": -0.05, "RPBE": -0.04, "PBEsol": 0.02}, "binding of the last atom, against a lone adatom": {"r²SCAN+rVV10": -0.09, "RPBE": -0.07, "PBEsol": 0.04}, "binding per atom, against free atoms": {"r²SCAN+rVV10": 4.14, "RPBE": 3.45, "PBEsol": 4.45}}, "agreement_on_the_sign": {"binding per atom, against lone adatoms": "too close to tell, as a value is within 0.04 eV of zero"}, "forms_not_found": {"heaped": "Of the heaped structures that r²SCAN+rVV10 followed, 2 became flat."}, "structures_in_r²SCAN+rVV10": {"surface_cell_ang": [[10.07, 0.0], [-5.04, 8.72]], "flat": {"shape": "a line", "raised_atoms": 0, "distances_between_neighbours_ang": [3.36], "each_atom's_nearest_in_the_slab_ang": ["W 2.81, W 2.84, W 3.03", "W 2.81, W 2.84, W 3.03"], "heights_over_the_clean_slab's_highest_atom_but_H_ang": [2.32, 2.32], "largest_move_of_a_slab_atom_but_H_ang": 0.1, "bader_charge_e": -0.41, "atoms'_Hirshfeld_moments_muB": [0.0, 0.0], "moment_of_the_cell_muB": 0.0, "work_function_eV": 4.79, "binding_within_the_cluster_lifted_off_and_frozen_eV": 1.28, "binding_of_that_frozen_cluster_to_the_slab_eV": 7.0, "distance_to_its_periodic_image_ang": 7.4, "atoms_from_its_middle_ang": ["Bi 0.00 1.68 0.00", "Bi 0.00 -1.68 0.00"], "nearest_slab_atoms_ang": ["W -1.61 1.44 -2.30", "W -1.61 -1.44 -2.30", "W 1.08 -2.95 -2.30", "W 1.07 2.96 -2.30", "W 1.06 0.00 -2.29"]}}, "lone_adatom": {"binding_against_the_free_atom_eV": {"r²SCAN+rVV10": 4.18, "RPBE": 3.48, "PBEsol": 4.43}, "in_r²SCAN+rVV10": {"each_atom's_nearest_in_the_slab_ang": ["W 2.76, W 2.77"], "heights_over_the_clean_slab's_highest_atom_but_H_ang": [2.31], "largest_move_of_a_slab_atom_but_H_ang": 0.1, "bader_charge_e": -0.22, "atoms'_Hirshfeld_moments_muB": [0.0], "moment_of_the_cell_muB": 0.0, "work_function_eV": 4.84}}, "free_atom's_unpaired_electrons": {"r²SCAN+rVV10": 3.0, "RPBE": 3.0, "PBEsol": 3.0}, "clean_slab_in_r²SCAN+rVV10": {"work_function_eV": 5.18}, "run_times": ["relaxations with a learned potential, and not DFT, 5 runs (85 to 86 atoms): 1 to 9 s each on one shared H100.", "search for a cluster's structures on the learned potential PET-MAD-S v1.6.0, 2 runs (85 to 86 atoms): 202 to 301 s each on 8 vCPUs (AMD EPYC, Intel Xeon).", "search for a cluster's structures on the learned potential PET-OMat-S v1.0.0, 2 runs (85 to 86 atoms): 76 to 347 s each on 8 vCPUs (AMD EPYC, Intel Xeon).", "r²SCAN+rVV10 points of a first look at a cluster, in the DFT code, 4 runs (85 to 86 atoms): 10 to 14 s each on one H100.", "r²SCAN+rVV10 points of a first look at a cluster (first steps chosen on PET-MAD-S v1.6.0, corrected to them), in the DFT code, 4 runs (85 to 86 atoms): 17 to 26 s each on one H100.", "r²SCAN+rVV10 points of a first look at a cluster (first steps chosen on PET-OMat-S v1.0.0, corrected to them), in the DFT code, 8 runs (85 to 86 atoms): 15 to 24 s each on one H100.", "r²SCAN+rVV10 points that relax a cluster (first steps chosen on PET-MAD-S v1.6.0, corrected to them), in the DFT code (86 atoms): 23 s on one H100.", "r²SCAN+rVV10 points that relax a cluster (first steps chosen on PET-OMat-S v1.0.0, corrected to them), in the DFT code, 3 runs (85 to 86 atoms): 23 to 33 s each on one H100.", "r²SCAN+rVV10 points that relax a cluster, with the search for lower states (first steps chosen on PET-MAD-S v1.6.0, corrected to them), in the DFT code, 2 runs (86 atoms): 43 to 50 s each on one H100.", "RPBE points that relax a cluster, with the search for lower states (first steps chosen on PET-MAD-S v1.6.0, corrected to them), in the DFT code (86 atoms): 28 s on one H100.", "PBEsol points that relax a cluster, with the search for lower states (first steps chosen on PET-MAD-S v1.6.0, corrected to them), in the DFT code (86 atoms): 33 s on one H100.", "r²SCAN+rVV10 single points of a cluster lifted off its slab, with the search for lower states, in the DFT code (2 atoms): 9 s on one H100.", "r²SCAN+rVV10 relaxation of a clean slab (84 atoms): 321 s on 16 vCPUs (AMD EPYC).", "test of whether clusters break a slab's bonds, on the learned potential PET-MAD-S v1.6.0 (88 atoms): 121 s on 4 vCPUs (AMD EPYC).", "test of whether clusters break a slab's bonds, on the learned potential PET-OMat-S v1.0.0 (88 atoms): 92 s on 4 vCPUs (AMD EPYC).", "drawing of a cluster's random starts, 8 runs (85 to 88 atoms): 2 to 4 s each on 4 vCPUs (AMD EPYC).", "r²SCAN+rVV10 points that relax a cluster, with the search for lower states, in the DFT code (85 atoms): 38 s on one H100.", "r²SCAN+rVV10 points that relax a cluster, with the search for lower states (first steps chosen on PET-OMat-S v1.0.0, corrected to them), in the DFT code (85 atoms): 35 s on one H100.", "RPBE relaxation of a clean slab, 2 runs (84 atoms): 19 to 276 s each on 16 vCPUs (AMD EPYC).", "RPBE points that relax a cluster, with the search for lower states (first steps chosen on PET-OMat-S v1.0.0, corrected to them), in the DFT code (85 atoms): 26 s on one H100.", "PBEsol relaxation of a clean slab, 2 runs (84 atoms): 14 to 209 s each on 16 vCPUs (AMD EPYC).", "PBEsol points that relax a cluster, with the search for lower states (first steps chosen on PET-OMat-S v1.0.0, corrected to them), in the DFT code (85 atoms): 36 s on one H100.", "r²SCAN+rVV10 single point of a clean slab, with the search for lower states, in the DFT code (84 atoms): 375 s on 16 vCPUs (AMD EPYC).", "r²SCAN+rVV10 states of a free atom in the DFT code (1 atoms): 44 s on 8 vCPUs (AMD EPYC).", "RPBE single point of a clean slab, with the search for lower states, in the DFT code (84 atoms): 190 s on 16 vCPUs (AMD EPYC).", "RPBE states of a free atom in the DFT code (1 atoms): 14 s on 8 vCPUs (AMD EPYC).", "PBEsol single point of a clean slab, with the search for lower states, in the DFT code (84 atoms): 194 s on 16 vCPUs (AMD EPYC).", "PBEsol states of a free atom in the DFT code (1 atoms): 13 s on 8 vCPUs (AMD EPYC)."]}